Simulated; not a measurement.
{"formula": "RaSrAs6", "space_group": "Cm", "property": "orbital make-up of the electronic states", "method": {"name": "r²SCAN+rVV10, with Löwdin's projections of the states", "program": "our DFT code", "known_error": "In our tests on 61 crystals, our DFT code and VASP agreed within 0.05 eV on a centre and 1 point on a share nine times in ten, but another choice of orbitals often changes a share by 10 to 60% of itself, and typically moves a centre by 0.1 eV, or by 0.3 for an early metal's d and 0.7 for a metal's p."}, "notes": ["Our DFT code projects the states on free atoms' orbitals, made orthogonal by Löwdin's method, and our own script averages over energy, so counts and shares are approximate.", "A shell's centre is the mean energy of the middle 80% of its filled states, over all its element's atoms, and its marks are the means around their 10% and 90% points. Its count includes its share of the bonds, so a formally empty shell has one too.", "Energies are from the Fermi level, and states are counted down to −17 eV. A shell may have gaps between its marks, so its centre is a mean and needn't be a level. Weight in a distant band can pull a mark far out, and the centre too.", "Densities of states are of both spins, and are converged to about 5%, except beside narrow peaks and in dips. Those at the Fermi level are averaged over about 0.1 eV, so beside a steep edge they take in its tail.", "The rest of the states lies in shells that aren't named, such as most elements' outer s, or in no orbital, as between the atoms. Most metals' empty p shells aren't projected on, so their neighbours' counts and shares take in part of that weight.", "The empty d shells of Ra and Sr are projected on for the shares, and not for the counts.", "The d shells of Ra and Sr are wide enough to take in part of the neighbours' states, so their weight at the Fermi level can be too high.", "The values leave out spin–orbit coupling.", "The remaining notes are on the crystal's structure and ground state.", "Nearly all the compounds of Ra from which the hull is built are copies of like elements' compounds, so a missing competing phase is likelier than usual."], "caution": "The crystal's structure or ground state is in some doubt; see the notes after the results.", "structure": {"cell": {"a": 10.09, "b": 7.778, "c": 6.022, "beta": 113.04}, "sites": [["Ra", "2a", 0, 0, 0], ["Sr", "2a", 0.3271, 0, 0.6723], ["As", "2a", 0.6588, 0, 0.5385], ["As", "2a", 0.6662, 0, 0.1309], ["As", "4b", 0.0245, 0.2394, 0.5307], ["As", "4b", 0.303, 0.2301, 0.1623]], "relaxed_in": "r²SCAN+rVV10", "starting_structure": "a guess, made by putting other elements into another crystal's structure, with its cell estimated from like compounds, by learned potentials and a fit to DFT's volumes"}, "values": {"filled_shells": {"As 4s": {"electrons_per_atom": 1.7, "centre_eV": -11.29, "lower_mark_eV": -14.3, "upper_mark_eV": -6.3}, "As 4p": {"electrons_per_atom": 3.7, "centre_eV": -3.5, "lower_mark_eV": -8.4, "upper_mark_eV": -1.3}}, "states_at_the_fermi_level_per_eV_per_atom": 0.055, "mean_states_per_eV_per_atom_in_ranges_from_the_fermi_level": {"−1.5 to 0 eV": 0.31, "−0.3 to 0 eV": 0.057, "0 to 0.3 eV": 0.067, "0 to 1.5 eV": 0.43}, "shares_at_the_fermi_level_percent": {"As 4p": 75, "As 4s": 8, "Ra 6d": 6, "Sr 4d": 6, "the rest": 4}, "states_at_the_fermi_level_per_eV_per_atom_of_its_element": {"Ra 6d": 0.028, "Sr 4d": 0.027, "As 4s": 0.006, "As 4p": 0.055}}, "ground_state": {"method": "r²SCAN+rVV10", "program": "our DFT code", "energy_above_hull_meV_per_atom": 24, "magnetic_order": "none"}, "notes_on_the_results": {"notes": ["Within 1.5 eV of the Fermi level the density of states, per eV and atom and averaged over about 0.1 eV, is highest (0.91) at −1.35 eV. It stays above half of that from −1.53 to −1.07 eV, which reaches beyond those 1.5 eV. Within 1.5 eV of the Fermi level it is lowest (0.041) at +0.05 eV.", "The remaining notes are on the crystal's structure and ground state.", "The ground state's bands, in r²SCAN+rVV10, touch or overlap only slightly, and that functional can close a real gap."]}, "run_times": {"this_property": ["Our DFT code, r²SCAN+rVV10 single point with density of states, 2 runs (8 atoms, 252 k-points, 1,452-point k-mesh for the density of states): 47 to 63 s each on 16 vCPUs (AMD EPYC).", "Of these, the runs added for the analysis of the shells (methods run: r²SCAN+rVV10) used 13 vCPU-minutes.", "Of these, the runs added for the analysis of the Fermi level (methods run: r²SCAN+rVV10) used 17 vCPU-minutes.", "A calculation may also rest on runs that weren't added for it."]}}